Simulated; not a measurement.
{"property": "local vibrational modes of a defect", "host": "zinc-blende ZnTe", "formula": "ZnTe", "defect": "P on a site of Te", "symbol": "P_Te", "charge": "-1", "space_group_of_the_host": "F-43m", "series": ["Local modes of an atom on a site of Te in zinc-blende ZnTe", "Local modes of P_Te in zinc-blende ZnTe, by charge", "Local modes of P_Te(-1) across hosts"], "method": "Every value is calculated by DFT, and not measured, in the plane-wave PAW program VASP 6.6.1, and is in the meta-GGA r²SCAN unless it's under another method's name. The cell has 64 sites, on the lattice of r²SCAN in our DFT code, with a shifted 2×2×2 k-mesh, a cutoff of 500 eV and the PAW files P_GW, Te_GW and Zn_GW. Its charge has a uniform background, and its forces no correction for that. Each run began with a rough one in PBEsol, from neutral atoms, whose mismatch in charge can set off a BRMIX warning there. The form and spin that it starts from were the lowest at this charge in HSE06, in a search of many sites, shapes and spins in our DFT code, on an earlier build, in which this charge is stable for some Fermi levels. That leaves out states whose carrier spreads into the host's bands. Such a search misses a lower form in about 4% of cases. r²SCAN relaxed that start, and moved the light atom (P#1) by ±0.02 Å along three axes. The other force constants began as the perfect supercell's in r²SCAN, with guessed springs for new bonds. Those that a local mode needs were then calculated, by further moves along it, until at least 95% of it lay along calculated moves. That analysis is by our own code. To compare methods, r²SCAN, the screened hybrid HSE06 and the GGAs PBEsol and RPBE were each set to relax the defect in a cell of 64 sites with one k-point, and to move it there along the highest of those modes, up to three (only the highest of a degenerate set), allowing for a small change in their shape. All keep that one lattice. Each method's own would change its values. There is no dispersion term, spin–orbit coupling, temperature or zero-point expansion of the lattice.", "lab_check": "For modes of heavier atoms, r²SCAN passed a check against 45 measured lines in semiconductors, with none in an oxide. It found no mode for one. Its harmonic values of the rest were 2.0% off on average and 9% at worst, and its changes between defects in one host were 8% off, with the right sign in 269 of the 270 that were over 3%. HSE06 was about 2% off, and PBEsol and RPBE 3 to 4% too low. Over both H and heavier atoms, 45 isotope shifts were 4.6% off. Most of the measured lines were read in abstracts, reviews and tables, and no mode in a gap of the host's bands was among them.", "known_error": "No larger cell was tried in this host. In silicon, a cell of this size with this k-mesh mostly gave wavenumbers up to 3% lower than one of 216 sites, and another structure for H beside Pt or Ag. Harder PAW files at 950 eV changed 115 defects' modes by 0.5% on average and 7% at most. Moving every atom changed three defects' by at most 0.2%. A mode near a band's edge can count as local in one cell and not in another, and one can be missed if it's weakly localised, above all in a gap, or if it lies mostly on a displaced neighbour. Under 1,000 cm⁻¹ HSE06's values, which come from its forces, are now and then rough. ", "definitions": "A local mode here lies outside the perfect crystal's phonon bands (over 1% above their top, or in a gap and 2.5% clear of them), and has at least 30% of its kinetic energy on the light atoms and their neighbours. The defect's other atoms may have modes of their own, which are given apart, and only where they were calculated and lie over 2% above the bands. The point group is that of the atoms within about 3 Å of the defect, to 0.05 Å. Modes that it makes degenerate are given as one, at their mean, since the cell's shape and its k-points can split them, and can lower the point group too. Wavenumbers are harmonic unless they're called anharmonic, and are for each element's commonest isotope. Whether a mode shows in infrared absorption or Raman scattering isn't calculated. A light atom's force constants and own wavenumbers are with every other atom held, along its three principal axes, and aren't lines of a spectrum. Its quartiles are those of the wavenumbers among which its kinetic energy along that axis is shared once all atoms move. Inside the host's bands these are rough, since they rest mostly on the perfect crystal's force constants, and are no sharp lines. A small v is a vacancy.", "structure_in_r²SCAN": {"shape": "One P lies on a 4-fold site of Te, with 4 Zn at 2.33 Å.", "point_group": "Td", "atoms_Å": {"P#1": "0.000 0.000 0.000", "Zn#2": "1.342 -1.343 1.344", "Zn#3": "-1.343 -1.344 -1.342", "Zn#4": "-1.343 1.342 1.343", "Zn#5": "1.344 1.343 -1.342"}, "largest_force_left_eV/Å": 0.007}, "electrons_in_r²SCAN": {"net_spin_μB": 0, "least_gap_within_one_spin_at_the_k_point_eV": 2.43, "energies_of_other_net_spins_above_it_unrelaxed_with_64_sites_and_one_k_point_eV": {"2 μB": 2.38}}, "top_of_the_host's_phonon_bands_in_r²SCAN": "204 cm⁻¹, from the force constants of a perfect cell of 216 sites. Those lack the long-range field of the longest longitudinal optical waves, which may lie higher, or in a gap. Without that field a gap among the optical bands can also close, and a mode in it then isn't listed.", "local_modes": [{"r²SCAN_wavenumber_cm⁻¹": 343, "degeneracy": 3, "split_in_this_cell_into_cm⁻¹": [343, 343, 343], "lies": "69% above the host's phonon bands", "shares_of_its_kinetic_energy": {"P#1": 0.8, "Zn#2": 0.05, "Zn#3": 0.05, "Zn#4": 0.05, "Zn#5": 0.05}, "by_method_with_64_sites_and_one_k_point_cm⁻¹": {"r²SCAN": 342, "HSE06": 344, "PBEsol": 331, "RPBE": 342}, "methods'_range_as_%_of_their_mean": 4.1}, {"r²SCAN_wavenumber_cm⁻¹": 210, "degeneracy": 1, "lies": "3% above the host's phonon bands, but so near them that the longest longitudinal optical waves, which the cell lacks, may reach it", "motion": "It's mostly a motion of other atoms, with under a tenth of its kinetic energy on P#1.", "shares_of_its_kinetic_energy": {"Zn#2": 0.2, "Zn#3": 0.19, "Zn#4": 0.19, "Zn#5": 0.19}, "moves_for_a_longest_of_1": {"Zn#2": "0.57 -0.57 0.59", "Zn#3": "-0.58 -0.57 -0.58", "Zn#4": "-0.57 0.56 0.59", "Zn#5": "0.57 0.56 -0.58"}, "changes_of_bonds_with_those_moves": {"P#1–Zn#2": 0.99, "P#1–Zn#4": 0.99, "P#1–Zn#3": 0.99, "P#1–Zn#5": 1.0}, "by_method_with_64_sites_and_one_k_point_cm⁻¹": {"r²SCAN": 210, "HSE06": 213, "PBEsol": 203, "RPBE": 211}, "methods'_range_as_%_of_their_mean": 5.0}], "light_atoms_in_r²SCAN": [{"atom": "P#1", "neighbours_Å": {"Zn#2": 2.326, "Zn#4": 2.326, "Zn#3": 2.326, "Zn#5": 2.326}, "principal_axes": [{"axis": "-0.62 0.66 -0.42", "force_constant_eV/Å²": 11.0, "own_wavenumber_cm⁻¹": 311, "quartiles_cm⁻¹": [340, 340, 340]}, {"axis": "-0.69 -0.21 0.69", "force_constant_eV/Å²": 11.0, "own_wavenumber_cm⁻¹": 311, "quartiles_cm⁻¹": [340, 340, 340]}, {"axis": "-0.37 -0.72 -0.59", "force_constant_eV/Å²": 11.0, "own_wavenumber_cm⁻¹": 311, "quartiles_cm⁻¹": [340, 340, 340]}]}], "bonds_by_method_with_64_sites_and_one_k_point_Å": {"mean from P#1 to Zn#2, Zn#4, Zn#3 and Zn#5": {"r²SCAN": 2.327, "HSE06": 2.331, "PBEsol": 2.33, "RPBE": 2.329}}, "host_crystal": {"primitive_cell_Å": ["3.0570 -3.0570 0.0000", "-3.0570 0.0000 -3.0570", "3.0570 3.0570 0.0000"], "supercell_matrices": {"64 sites": [[-2, -4, -2], [-2, 0, 2], [-2, 0, -2]]}}, "run_times": ["r²SCAN relaxation, force constants and local modes, in VASP, in the small cell, on a 2×2×2 k-mesh (64 atoms): 6,449 s on 32 vCPUs (AMD EPYC).", "r²SCAN relaxation and displacements, in VASP, in the small cell (64 atoms): 1,874 s on 16 vCPUs (AMD EPYC).", "HSE06 relaxation and displacements, in VASP, in the small cell (64 atoms): 2,150 s on 32 vCPUs (AMD EPYC).", "PBEsol relaxation and displacements, in VASP, in the small cell (64 atoms): 438 s on 16 vCPUs (Intel Xeon).", "RPBE relaxation and displacements, in VASP, in the small cell (64 atoms): 559 s on 16 vCPUs (AMD EPYC).", "r²SCAN single point at another spin, in VASP, in the small cell (64 atoms): 177 s on 32 vCPUs (Intel Xeon)."]}